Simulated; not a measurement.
{"material": "P6₃/mmc Hf(0001) on Pnma SrV₂O₆(001)", "family": "metals on semiconductors and insulators", "design": {"substrate": "SrV2O6", "film": "Hf", "fit": 1}, "method": "One abrupt interface between two stoichiometric slabs in vacuum, at 0 K, with the film strained to the substrate. Indices are on the axes of each space group's standard setting. Each crystal was relaxed beforehand in r²SCAN+rVV10 in VASP. The learned potential PET-MAD ranked its faces and endings, and with D3 chose the arrangement, and but for magnetic metals and some other magnets set the film's thinning and inner displacements and each slab's far face, which DFT holds as they are. r²SCAN+rVV10 in our DFT code (PAW, 480 eV, dipole correction) relaxed up to 6 Å on each side of the interface, and the same atoms of each slab alone, for up to three pairs of endings. The values are those of the pair with the highest work of separation less the cost of its two cuts, which is the potential's less what the bare slabs gain in DFT. Band edges are those of the unstrained bulk crystals in HSE06, plus any spin–orbit shift from r²SCAN in VASP, lined up by the atoms' potentials in each slab's middle, and followed to the interface along any field there.", "check_against_measurements": {"summary": "The barriers were compared with published measurements on 249 pairs, whatever face was measured and with a pair's two barriers related by its measured gap, and were 0.45 eV off for electrons and 0.53 for holes (root mean square), with the largest misses on wide gaps. Their differences between two substrates under one metal beat predicting none, though for electrons only narrowly without the gaps of over 5 eV, but those between two metals on one substrate didn't: they were 0.44 eV off against 0.38, though 70% of those measured at 0.2 eV or more had the right sign. The works were compared with those of 62 pairs, mostly from liquid drops on ceramics or glass and then raised by 28% (the median by which the solid metals' calculated surface energies exceed their liquids' measured surface tensions), and were 0.76 J/m² too high on average, most of all on nitrides, SiC and diamond, and their differences were worse than predicting none (1.04 against 0.54 J/m²). The dipole is unchecked. Where two metals' barriers were calculated to differ by 0.65 eV or more, the measured difference was typically a third of that, so a ranking of metals is the calculation's, and may not hold in real contacts. The 25 electron barriers that were calculated at 0.6 eV or less, with 1.5 eV or more for holes, were 0.5 eV too low on average. About a fifth of the library was added after this comparison: most of its magnets, ordered alloys and semimetals, every crystal of over 24 atoms, and those with Pr, Nd or a noble gas. Eleven electron barriers with those metals, seven of them Cr's, were then 0.77 eV off, or 0.43 without Cr on BN, which was 2.2 eV too low. Three more were stopped unfinished.", "properties": {"electron barrier": {"bar": "missed, with an error in a change of substrate of 0.63 eV, against a bar of 0.40 and 1.31 for predicting no change", "least_change_taken_as_resolved": "0.65 eV"}, "hole barrier": {"bar": "missed, with an error in a change of substrate of 0.80 eV, against a bar of 0.40 and 1.71 for predicting no change", "least_change_taken_as_resolved": "0.8 eV"}}, "failed": {"a barrier's change between two metals on one substrate": "an error of 0.44 eV, against a bar of 0.40 and 0.38 for predicting no change", "work of separation": "an error in a change of 1.04 J/m², against a bar of 0.45 and 0.54 for predicting no change"}}, "known_limit": "Against measurements of liquid metals on crystals with a gap, this method's works of separation did worse than predicting no change. They are those of ideal, clean faces, and can be many times the measured ones, above all on diamond, SiC and nitrides.", "warnings": ["Only those faces of SrV₂O₆ that have small cells were tried, so it may have one of lower energy.", "Nothing tests how far the two crystals would react in time, or whether this interface could be grown. Other faces, endings or oxygen contents can give very different values."], "caution": "Some of these results are doubtful; see the notes after them.", "substrate": {"formula": "SrV2O6", "space_group": "Pnma", "lattice_lengths_A": [9.663, 3.646, 12.536], "face": "(001)", "cells_in_the_ending": 1, "outer_planes_before_relaxing": "O, VO₂ at 0.7 Å, SrVO at 1.2 Å, O at 2.4 Å", "on_the_relaxed_bare_face": "each element's outermost atom lies at a depth of 0.0 Å for O, 0.7 Å for V and 1.2 Å for Sr", "hse06_gap_eV": 4.21, "r2scan_rvv10_gap_without_spin_orbit_coupling_eV": 2.97, "spin_orbit_coupling_included": true, "bare_ionisation_energy_eV": 8.21, "bare_electron_affinity_eV": 4.01}, "film": {"formula": "Hf", "space_group": "P6_3/mmc", "lattice_lengths_A": [3.183, 3.183, 5.022], "face": "(0001)", "cells_in_the_ending": 1, "outer_planes_before_relaxing": "Hf, Hf at 2.5 Å", "note": "The lattice lengths are the unstrained crystal's, and the bare levels the strained film's.", "bare_work_function_eV": 4.62}, "fit": "12 cells of Hf(0001) on 3 of SrV₂O₆(001), with [1-210] along [100], in 105.7 Å² and 222 atoms; the film is strained by +1.2% and −0.8% in the plane and −0.1% along its normal", "values": {"electron_barrier_eV": 0.53, "hole_barrier_eV": 3.67, "work_of_separation_J_per_m2": 3.4, "shortest_distance_across_A": 1.98, "interface_dipole_eV": 0.08}, "standard_errors": {"electron_barrier_eV": 0.2, "hole_barrier_eV": 0.2, "interface_dipole_eV": 0.2}, "definitions": {"electron_barrier_eV": "The substrate's conduction edge less the Fermi level.", "hole_barrier_eV": "The Fermi level less the substrate's valence edge.", "work_of_separation_J_per_m2": "The energy to part the interface into two relaxed slabs, with the film still strained.", "shortest_distance_across_A": "The shortest distance between an atom of the substrate and one of the film.", "interface_dipole_eV": "How far joining raises the film's levels against the substrate's, from where a common vacuum level puts them.", "standard_errors": "Rough allowances for tied endings, a field in a slab, charge in r²SCAN's bands or a semimetal's gap on the k-mesh. They aren't statistical, and leave out the method's own error."}, "search": ["the learned potential PET-MAD, with D3's dispersion, relaxed 32 placings, and has a work of separation of 3.52 J/m² for this one", "SrV₂O₆ ends, before relaxing and in one cell of its face, in O, VO₂ at 0.7 Å, SrVO at 1.2 Å, O at 2.4 Å", "Hf ends, before relaxing and in one cell of its face, in Hf, Hf at 2.5 Å"], "other_endings": [], "bonding": "shortest distance across 1.98 Å (Hf–O, the film's atom first); contacts within 1.17 times their covalent radii and 0.7 Å of both atoms' shortest: Hf–O 24.6 per nm² at 1.98–2.39 Å, Hf–V 3.8 per nm² at 2.67–3.02 Å", "structure": {"cell_A": [[0.0, 9.663, 0.0], [-10.937, 0.0, 0.0], [0.0, 0.0, 43.2]], "symbols": "O O V O O Sr V O O O O V Sr O O V O O O O V O O Sr V O O O O V Sr O O V O O O O V O O Sr V O O O O V Sr O O V O O O O V O O Sr V O O O O V Sr O O V O O O O V O O Sr V O O O O V Sr O O V O O O O V O O Sr V O O O O V Sr O O V O O O O V O O Sr V O O O O V Sr O O V O O O O V O O Sr V O O O O V Sr O O V O O O O V O O Sr V O O O O V Sr O O V O O Hf Hf Hf Hf Hf Hf Hf Hf Hf Hf Hf Hf Hf Hf Hf Hf Hf Hf Hf Hf Hf Hf Hf Hf Hf Hf Hf Hf Hf Hf Hf Hf Hf Hf Hf Hf Hf Hf Hf Hf Hf Hf Hf Hf Hf Hf Hf Hf Hf Hf Hf Hf Hf Hf Hf Hf Hf Hf Hf Hf", "substrate_atoms": 162, "positions_from_the_learned_potential_A": [[-6.38, 5.76, 6.63], [-4.56, 7.85, 7.03], [-6.38, 7.25, 7.34], [-6.38, 9.38, 7.36], [-4.55, 1.72, 7.4], [-6.38, 3.5, 7.82], [-4.55, 0.06, 7.78], [-6.38, 6.96, 8.93], [-4.56, 4.53, 9.28], [-4.55, 9.49, 9.41], [-6.38, 2.12, 9.83], [-4.56, 4.86, 10.9], [-6.38, 8.42, 10.94], [-4.56, 6.51, 11.14], [-6.38, 4.52, 11.37], [-6.38, 2.48, 11.4], [-4.56, 2.96, 11.69], [-6.38, 1.0, 12.21], [-4.56, 8.67, 12.76], [-6.38, 6.71, 13.31], [-4.56, 7.19, 13.6], [-4.56, 5.14, 13.6], [-6.38, 3.15, 13.81], [-4.56, 1.27, 14.0], [-6.38, 4.8, 14.07], [-4.56, 7.56, 15.18], [-6.38, 0.26, 15.55], [-6.38, 5.1, 15.69], [-4.56, 2.73, 16.06], [-6.38, 9.63, 17.17], [-4.56, 6.1, 17.24], [-6.38, 7.98, 17.43], [-4.56, 0.31, 17.64], [-4.56, 2.36, 17.64], [-6.38, 1.88, 17.93], [-4.56, 3.83, 18.48], [-6.38, 5.83, 19.03], [-4.55, 7.77, 19.52], [-6.38, 7.3, 19.86], [-6.37, 9.4, 19.89], [-4.49, 1.7, 20.11], [-6.36, 3.48, 20.24], [-4.52, 0.04, 20.2], [-6.35, 7.06, 21.47], [-4.52, 4.49, 21.79], [-4.37, 9.31, 21.8], [-6.4, 1.95, 22.55], [-4.59, 4.54, 23.44], [-6.27, 9.32, 23.18], [-4.47, 5.95, 25.42], [-6.39, 5.01, 23.98], [-6.42, 3.0, 23.83], [-4.88, 2.96, 25.18], [-7.01, 0.8, 25.43], [-2.73, 5.76, 6.63], [-0.91, 7.85, 7.03], [-2.73, 7.25, 7.34], [-2.73, 9.38, 7.36], [-0.91, 1.72, 7.4], [-2.73, 3.5, 7.82], [-0.91, 0.06, 7.78], [-2.73, 6.96, 8.93], [-0.91, 4.53, 9.28], [-0.91, 9.49, 9.41], [-2.73, 2.12, 9.83], [-0.91, 4.86, 10.9], [-2.73, 8.42, 10.94], [-0.91, 6.51, 11.14], [-2.73, 4.52, 11.37], [-2.74, 2.48, 11.4], [-0.91, 2.96, 11.69], [-2.73, 1.0, 12.21], [-0.91, 8.67, 12.76], [-2.73, 6.71, 13.31], [-0.91, 7.19, 13.6], [-0.91, 5.14, 13.6], [-2.73, 3.15, 13.81], [-0.91, 1.27, 14.0], [-2.73, 4.8, 14.07], [-0.91, 7.56, 15.18], [-2.73, 0.26, 15.55], [-2.73, 5.1, 15.69], [-0.91, 2.73, 16.06], [-2.73, 9.63, 17.17], [-0.91, 6.1, 17.24], [-2.73, 7.98, 17.43], [-0.91, 0.31, 17.64], [-0.91, 2.36, 17.64], [-2.73, 1.88, 17.93], [-0.91, 3.83, 18.48], [-2.73, 5.83, 19.03], [-0.91, 7.75, 19.59], [-2.73, 7.29, 19.83], [-2.7, 9.37, 19.76], [-0.9, 1.71, 20.18], [-2.76, 3.58, 20.16], [-0.93, 0.06, 20.3], [-2.75, 6.88, 21.41], [-1.15, 4.41, 21.89], [-1.03, 9.4, 21.96], [-3.63, 0.92, 24.13], [-0.98, 4.58, 23.53], [-2.71, 8.31, 23.29], [-1.02, 6.33, 24.5], [-2.86, 4.48, 24.23], [-2.92, 2.56, 24.16], [-1.02, 2.68, 24.16], [-2.61, 8.83, 25.75], [-10.02, 5.76, 6.63], [-8.2, 7.85, 7.03], [-10.02, 7.25, 7.34], [-10.03, 9.38, 7.36], [-8.2, 1.72, 7.4], [-10.03, 3.5, 7.82], [-8.2, 0.06, 7.78], [-10.02, 6.96, 8.93], [-8.2, 4.53, 9.28], [-8.2, 9.49, 9.41], [-10.02, 2.12, 9.83], [-8.2, 4.86, 10.9], [-10.02, 8.42, 10.94], [-8.2, 6.51, 11.14], [-10.03, 4.52, 11.37], [-10.03, 2.48, 11.4], [-8.2, 2.96, 11.69], [-10.03, 1.0, 12.21], [-8.2, 8.67, 12.76], [-10.03, 6.71, 13.31], [-8.2, 7.19, 13.6], [-8.2, 5.14, 13.6], [-10.03, 3.15, 13.81], [-8.2, 1.27, 14.0], [-10.03, 4.8, 14.07], [-8.2, 7.56, 15.18], [-10.03, 0.26, 15.55], [-10.03, 5.1, 15.69], [-8.2, 2.73, 16.06], [-10.03, 9.63, 17.17], [-8.2, 6.1, 17.24], [-10.03, 7.98, 17.43], [-8.2, 0.31, 17.64], [-8.2, 2.36, 17.64], [-10.03, 1.88, 17.93], [-8.2, 3.83, 18.48], [-10.03, 5.83, 19.03], [-8.21, 7.78, 19.56], [-10.03, 7.29, 19.85], [-10.06, 9.35, 19.91], [-8.28, 1.7, 20.11], [-10.03, 3.64, 20.22], [-8.21, 0.05, 20.25], [-10.02, 6.86, 21.43], [-8.09, 4.48, 21.75], [-8.24, 9.36, 21.88], [-9.52, 1.26, 24.0], [-8.21, 4.65, 23.4], [-10.08, 8.54, 23.12], [-8.47, 5.86, 25.46], [-10.06, 4.76, 23.56], [-10.02, 2.96, 24.24], [-8.01, 3.22, 25.09], [-10.09, 8.85, 25.55], [-6.41, 9.06, 36.57], [-8.26, 9.06, 34.15], [-6.4, 9.07, 31.6], [-8.32, 9.1, 29.07], [-6.42, 9.03, 26.8], [-0.94, 9.06, 36.57], [-2.79, 9.06, 34.15], [-0.93, 9.07, 31.6], [-2.82, 9.07, 29.19], [-0.83, 9.11, 26.71], [-3.68, 7.45, 36.57], [-5.52, 7.45, 34.15], [-3.66, 7.46, 31.6], [-5.56, 7.38, 29.07], [-3.78, 7.4, 26.67], [-6.41, 5.84, 36.57], [-8.26, 5.84, 34.15], [-6.4, 5.85, 31.6], [-8.23, 5.84, 29.14], [-6.44, 5.95, 26.02], [-9.14, 7.45, 36.57], [-0.05, 7.45, 34.15], [-9.13, 7.46, 31.6], [-0.05, 7.42, 29.04], [-9.09, 7.45, 26.66], [-0.94, 5.84, 36.57], [-2.79, 5.84, 34.15], [-0.93, 5.85, 31.6], [-2.78, 5.83, 29.01], [-0.92, 5.83, 26.43], [-3.68, 4.23, 36.57], [-5.52, 4.23, 34.15], [-3.66, 4.23, 31.6], [-5.54, 4.3, 28.93], [-3.65, 4.26, 26.43], [-6.41, 2.62, 36.57], [-8.26, 2.62, 34.15], [-6.4, 2.62, 31.6], [-8.24, 2.56, 29.06], [-6.42, 2.57, 26.62], [-9.14, 4.23, 36.57], [-0.05, 4.23, 34.15], [-9.13, 4.23, 31.6], [-0.09, 4.24, 29.06], [-9.15, 4.16, 26.65], [-0.94, 2.62, 36.57], [-2.79, 2.62, 34.15], [-0.93, 2.62, 31.6], [-2.79, 2.58, 28.96], [-0.87, 2.66, 26.42], [-3.68, 1.01, 36.57], [-5.52, 1.01, 34.15], [-3.66, 1.01, 31.6], [-5.44, 1.04, 29.04], [-3.65, 1.0, 26.22], [-9.14, 1.01, 36.57], [-0.05, 1.01, 34.15], [-9.13, 1.01, 31.6], [-0.02, 1.08, 29.02], [-9.04, 0.99, 25.98]], "relaxed_positions_A": [[-6.38, 5.76, 6.63], [-4.56, 7.85, 7.03], [-6.38, 7.25, 7.34], [-6.38, 9.38, 7.36], [-4.55, 1.72, 7.4], [-6.38, 3.5, 7.82], [-4.55, 0.06, 7.78], [-6.38, 6.96, 8.93], [-4.56, 4.53, 9.28], [-4.55, 9.49, 9.41], [-6.38, 2.12, 9.83], [-4.56, 4.86, 10.9], [-6.38, 8.42, 10.94], [-4.56, 6.51, 11.14], [-6.38, 4.52, 11.37], [-6.38, 2.48, 11.4], [-4.56, 2.96, 11.69], [-6.38, 1.0, 12.21], [-4.56, 8.67, 12.76], [-6.38, 6.71, 13.31], [-4.56, 7.19, 13.6], [-4.56, 5.14, 13.6], [-6.38, 3.15, 13.81], [-4.56, 1.27, 14.0], [-6.38, 4.8, 14.07], [-4.56, 7.56, 15.18], [-6.38, 0.26, 15.55], [-6.38, 5.1, 15.69], [-4.56, 2.73, 16.06], [-6.38, 9.63, 17.17], [-4.56, 6.1, 17.24], [-6.38, 7.98, 17.43], [-4.56, 0.31, 17.64], [-4.56, 2.36, 17.64], [-6.38, 1.88, 17.93], [-4.56, 3.83, 18.48], [-6.38, 5.83, 19.03], [-4.54, 7.74, 19.52], [-6.36, 7.3, 19.88], [-6.35, 9.37, 19.79], [-4.52, 1.71, 20.11], [-6.37, 3.53, 20.28], [-4.52, 0.03, 20.2], [-6.31, 6.99, 21.46], [-4.58, 4.61, 21.69], [-4.46, 9.3, 21.82], [-6.16, 2.4, 22.67], [-4.72, 5.08, 23.28], [-6.22, 9.79, 23.34], [-4.4, 6.07, 25.17], [-6.52, 5.35, 23.89], [-6.1, 3.39, 24.02], [-4.97, 2.44, 25.27], [-7.13, 0.8, 25.59], [-2.73, 5.76, 6.63], [-0.91, 7.85, 7.03], [-2.73, 7.25, 7.34], [-2.73, 9.38, 7.36], [-0.91, 1.72, 7.4], [-2.73, 3.5, 7.82], [-0.91, 0.06, 7.78], [-2.73, 6.96, 8.93], [-0.91, 4.53, 9.28], [-0.91, 9.49, 9.41], [-2.73, 2.12, 9.83], [-0.91, 4.86, 10.9], [-2.73, 8.42, 10.94], [-0.91, 6.51, 11.14], [-2.73, 4.52, 11.37], [-2.74, 2.48, 11.4], [-0.91, 2.96, 11.69], [-2.73, 1.0, 12.21], [-0.91, 8.67, 12.76], [-2.73, 6.71, 13.31], [-0.91, 7.19, 13.6], [-0.91, 5.14, 13.6], [-2.73, 3.15, 13.81], [-0.91, 1.27, 14.0], [-2.73, 4.8, 14.07], [-0.91, 7.56, 15.18], [-2.73, 0.26, 15.55], [-2.73, 5.1, 15.69], [-0.91, 2.73, 16.06], [-2.73, 9.63, 17.17], [-0.91, 6.1, 17.24], [-2.73, 7.98, 17.43], [-0.91, 0.31, 17.64], [-0.91, 2.36, 17.64], [-2.73, 1.88, 17.93], [-0.91, 3.83, 18.48], [-2.73, 5.83, 19.03], [-0.9, 7.76, 19.59], [-2.73, 7.3, 19.84], [-2.71, 9.36, 19.76], [-0.9, 1.72, 20.17], [-2.77, 3.62, 20.22], [-0.94, 0.05, 20.31], [-2.74, 6.86, 21.41], [-1.12, 4.32, 21.96], [-1.08, 9.42, 21.99], [-3.37, 0.9, 24.03], [-1.04, 4.55, 23.63], [-2.76, 8.27, 23.3], [-1.3, 6.22, 24.62], [-3.13, 4.2, 23.92], [-2.49, 2.43, 24.09], [-0.7, 2.61, 24.06], [-2.68, 8.79, 25.75], [-10.02, 5.76, 6.63], [-8.2, 7.85, 7.03], [-10.02, 7.25, 7.34], [-10.03, 9.38, 7.36], [-8.2, 1.72, 7.4], [-10.03, 3.5, 7.82], [-8.2, 0.06, 7.78], [-10.02, 6.96, 8.93], [-8.2, 4.53, 9.28], [-8.2, 9.49, 9.41], [-10.02, 2.12, 9.83], [-8.2, 4.86, 10.9], [-10.02, 8.42, 10.94], [-8.2, 6.51, 11.14], [-10.03, 4.52, 11.37], [-10.03, 2.48, 11.4], [-8.2, 2.96, 11.69], [-10.03, 1.0, 12.21], [-8.2, 8.67, 12.76], [-10.03, 6.71, 13.31], [-8.2, 7.19, 13.6], [-8.2, 5.14, 13.6], [-10.03, 3.15, 13.81], [-8.2, 1.27, 14.0], [-10.03, 4.8, 14.07], [-8.2, 7.56, 15.18], [-10.03, 0.26, 15.55], [-10.03, 5.1, 15.69], [-8.2, 2.73, 16.06], [-10.03, 9.63, 17.17], [-8.2, 6.1, 17.24], [-10.03, 7.98, 17.43], [-8.2, 0.31, 17.64], [-8.2, 2.36, 17.64], [-10.03, 1.88, 17.93], [-8.2, 3.83, 18.48], [-10.03, 5.83, 19.03], [-8.21, 7.77, 19.58], [-10.02, 7.28, 19.89], [-10.04, 9.34, 20.06], [-8.25, 1.72, 20.09], [-10.05, 3.65, 20.27], [-8.16, 0.06, 20.23], [-10.03, 6.85, 21.47], [-8.19, 4.43, 21.8], [-8.04, 9.43, 21.88], [-9.34, 1.22, 24.12], [-8.37, 4.79, 23.41], [-9.97, 8.75, 23.02], [-8.42, 5.78, 25.7], [-10.1, 4.91, 23.72], [-9.84, 2.94, 24.28], [-7.89, 3.4, 24.91], [-10.21, 8.75, 25.49], [-6.49, 8.95, 36.52], [-8.34, 8.95, 34.1], [-6.48, 8.95, 31.54], [-8.41, 8.98, 29.07], [-6.47, 8.95, 26.8], [-1.02, 8.95, 36.52], [-2.87, 8.95, 34.1], [-1.01, 8.95, 31.54], [-2.88, 8.95, 29.19], [-0.92, 9.01, 26.65], [-3.76, 7.34, 36.52], [-5.6, 7.33, 34.1], [-3.74, 7.34, 31.54], [-5.6, 7.26, 29.07], [-3.81, 7.34, 26.61], [-6.49, 5.72, 36.52], [-8.34, 5.72, 34.1], [-6.48, 5.73, 31.54], [-8.31, 5.72, 29.15], [-6.39, 5.88, 26.03], [-9.22, 7.34, 36.52], [-0.13, 7.33, 34.1], [-9.21, 7.34, 31.54], [-0.14, 7.31, 29.05], [-9.17, 7.41, 26.62], [-1.02, 5.72, 36.52], [-2.87, 5.72, 34.1], [-1.01, 5.73, 31.54], [-2.88, 5.66, 28.97], [-1.03, 5.71, 26.51], [-3.76, 4.11, 36.52], [-5.6, 4.11, 34.1], [-3.74, 4.12, 31.54], [-5.58, 4.22, 28.96], [-3.78, 4.14, 26.01], [-6.49, 2.5, 36.52], [-8.34, 2.5, 34.1], [-6.48, 2.51, 31.54], [-8.36, 2.48, 29.07], [-6.53, 2.51, 26.66], [-9.22, 4.11, 36.52], [-0.13, 4.11, 34.1], [-9.21, 4.12, 31.54], [-0.12, 4.12, 29.1], [-9.2, 4.07, 26.61], [-1.02, 2.5, 36.52], [-2.87, 2.5, 34.1], [-1.01, 2.51, 31.54], [-2.92, 2.51, 28.91], [-1.01, 2.6, 26.41], [-3.76, 0.89, 36.52], [-5.6, 0.89, 34.1], [-3.74, 0.9, 31.54], [-5.52, 0.91, 29.07], [-3.74, 0.92, 26.13], [-9.22, 0.89, 36.52], [-0.13, 0.89, 34.1], [-9.21, 0.9, 31.54], [-0.11, 0.96, 29.01], [-9.13, 0.83, 26.12]], "largest_force_eV_per_A": 0.078}, "notes_on_the_results": {"warnings": ["The Fermi level has reached r²SCAN's own conduction band, whose carriers hold it back, so the barriers are less sure. The edges are read just behind the relaxed atoms.", "The joined cell has rearranged, moving an atom of O in SrV₂O₆ by 2.2 Å, and another search could end elsewhere.", "The crystals have begun to react or mix, and the values include that. These atoms have lost at least half of their shortest bonds to their own crystal, and are bonded to the other: 5 O of SrV₂O₆ (from V to Hf)."]}, "run_times": ["structure search with the learned potential PET-MAD and D3 (222 atoms): 487 s on 16 vCPUs (Intel Xeon).", "r²SCAN+rVV10 potentials and edges of a bulk crystal in our DFT code (36 atoms): 26 s on 16 vCPUs (Intel Xeon).", "HSE06 band edges of a bulk crystal in our DFT code (36 atoms): 17 s on 60 vCPUs (AMD EPYC).", "r²SCAN+rVV10 relaxation of a slab in our DFT code, 3 runs (60 to 222 atoms): 176 to 2,305 s each on 16 vCPUs (Intel Xeon).", "r²SCAN+rVV10 single point of a slab in our DFT code (222 atoms): 670 s on 60 vCPUs (Intel Xeon).", "r²SCAN+rVV10 single point of a slab in our DFT code, 2 runs (60 to 162 atoms): 195 to 457 s each on 16 vCPUs (Intel Xeon)."]}